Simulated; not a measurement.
{"material": "Fm-3m ZrB₁₂(110) on P2₁/c Ba₂TiO₄(10-1)", "family": "metals on semiconductors and insulators", "design": {"substrate": "Ba2TiO4", "film": "ZrB12", "fit": 1}, "method": "One abrupt interface between two stoichiometric slabs in vacuum, at 0 K, with the film strained to the substrate. Indices are on the axes of each space group's standard setting. Each crystal was relaxed beforehand in r²SCAN+rVV10 in VASP. The learned potential PET-MAD ranked its faces and endings, and with D3 chose the arrangement, and but for magnetic metals and some other magnets set the film's thinning and inner displacements and each slab's far face, which DFT holds as they are. r²SCAN+rVV10 in our DFT code (PAW, 480 eV, dipole correction) relaxed up to 6 Å on each side of the interface, and the same atoms of each slab alone, for up to three pairs of endings. The values are those of the pair with the highest work of separation less the cost of its two cuts, which is the potential's less what the bare slabs gain in DFT. Band edges are those of the unstrained bulk crystals in HSE06, plus any spin–orbit shift from r²SCAN in VASP, lined up by the atoms' potentials in each slab's middle, and followed to the interface along any field there.", "check_against_measurements": {"summary": "The barriers were compared with published measurements on 249 pairs, whatever face was measured and with a pair's two barriers related by its measured gap, and were 0.45 eV off for electrons and 0.53 for holes (root mean square), with the largest misses on wide gaps. Their differences between two substrates under one metal beat predicting none, though for electrons only narrowly without the gaps of over 5 eV, but those between two metals on one substrate didn't: they were 0.44 eV off against 0.38, though 70% of those measured at 0.2 eV or more had the right sign. The works were compared with those of 62 pairs, mostly from liquid drops on ceramics or glass and then raised by 28% (the median by which the solid metals' calculated surface energies exceed their liquids' measured surface tensions), and were 0.76 J/m² too high on average, most of all on nitrides, SiC and diamond, and their differences were worse than predicting none (1.04 against 0.54 J/m²). The dipole is unchecked. Where two metals' barriers were calculated to differ by 0.65 eV or more, the measured difference was typically a third of that, so a ranking of metals is the calculation's, and may not hold in real contacts. The 25 electron barriers that were calculated at 0.6 eV or less, with 1.5 eV or more for holes, were 0.5 eV too low on average. About a fifth of the library was added after this comparison: most of its magnets, ordered alloys and semimetals, every crystal of over 24 atoms, and those with Pr, Nd or a noble gas. Eleven electron barriers with those metals, seven of them Cr's, were then 0.77 eV off, or 0.43 without Cr on BN, which was 2.2 eV too low. Three more were stopped unfinished.", "properties": {"electron barrier": {"bar": "missed, with an error in a change of substrate of 0.63 eV, against a bar of 0.40 and 1.31 for predicting no change", "least_change_taken_as_resolved": "0.65 eV"}, "hole barrier": {"bar": "missed, with an error in a change of substrate of 0.80 eV, against a bar of 0.40 and 1.71 for predicting no change", "least_change_taken_as_resolved": "0.8 eV"}}, "failed": {"a barrier's change between two metals on one substrate": "an error of 0.44 eV, against a bar of 0.40 and 0.38 for predicting no change", "work of separation": "an error in a change of 1.04 J/m², against a bar of 0.45 and 0.54 for predicting no change"}}, "known_limit": "Against measurements of liquid metals on crystals with a gap, this method's works of separation did worse than predicting no change. They are those of ideal, clean faces, and can be many times the measured ones, above all on diamond, SiC and nitrides.", "warnings": ["Only those faces of Ba₂TiO₄ that have small cells were tried, so it may have one of lower energy.", "Nothing tests how far the two crystals would react in time, or whether this interface could be grown. Other faces, endings or oxygen contents can give very different values."], "caution": "Some of these results are doubtful; see the notes after them.", "substrate": {"formula": "Ba2TiO4", "space_group": "P2_1/c", "lattice_lengths_A": [6.095, 7.654, 11.82], "face": "(10-1)", "cells_in_the_ending": 1, "outer_planes_before_relaxing": "O₂, O₂ at 1.2 Å, Ba₄Ti₂ at 1.5 Å, O₂ at 1.8 Å (the cut goes through a plane of O₄, and leaves it partly filled, with O₂)", "on_the_relaxed_bare_face": "each element's outermost atom lies at a depth of 0.0 Å for O, 0.5 Å for Ba and 1.2 Å for Ti", "hse06_gap_eV": 5.76, "r2scan_rvv10_gap_without_spin_orbit_coupling_eV": 4.77, "spin_orbit_coupling_included": true, "bare_ionisation_energy_eV": 6.06, "bare_electron_affinity_eV": 0.3}, "film": {"formula": "ZrB12", "space_group": "Fm-3m", "lattice_lengths_A": [7.388, 7.388, 7.388], "face": "(110)", "cells_in_the_ending": 1, "outer_planes_before_relaxing": "ZrB₂, B₅ at 0.9 Å, B₅ at 1.7 Å, ZrB₂ at 2.6 Å", "on_the_relaxed_bare_face": "each element's outermost atom lies at a depth of 0.0 Å for Zr and 0.0 Å for B", "note": "The lattice lengths are the unstrained crystal's, and the bare levels the strained film's.", "bare_work_function_eV": 4.42}, "fit": "2 cells of ZrB₁₂(110) on 1 of Ba₂TiO₄(10-1), with [001] along [010], in 80.3 Å² and 188 atoms; the film is strained by +3.6% and +0.5% in the plane and −0.6% along its normal", "values": {"electron_barrier_eV": 1.18, "hole_barrier_eV": 4.58, "work_of_separation_J_per_m2": 2.07, "shortest_distance_across_A": 1.47, "interface_dipole_eV": 2.95}, "standard_errors": {}, "definitions": {"electron_barrier_eV": "The substrate's conduction edge less the Fermi level.", "hole_barrier_eV": "The Fermi level less the substrate's valence edge.", "work_of_separation_J_per_m2": "The energy to part the interface into two relaxed slabs, with the film still strained.", "shortest_distance_across_A": "The shortest distance between an atom of the substrate and one of the film.", "interface_dipole_eV": "How far joining raises the film's levels against the substrate's, from where a common vacuum level puts them."}, "search": ["the learned potential PET-MAD, with D3's dispersion, relaxed 30 placings of 3 pairs of endings, and has a work of separation of 2.19 J/m² for this one", "Ba₂TiO₄ ends, before relaxing and in one cell of its face, in O₂, O₂ at 1.2 Å, Ba₄Ti₂ at 1.5 Å, O₂ at 1.8 Å (the cut goes through a plane of O₄, and leaves it partly filled, with O₂)", "ZrB₁₂ ends, before relaxing and in one cell of its face, in ZrB₂, B₅ at 0.9 Å, B₅ at 1.7 Å, ZrB₂ at 2.6 Å"], "other_endings": ["in the same DFT with ZrB₁₂ ending in B₅, B₅ at 0.9 Å, ZrB₂ at 1.8 Å, B₅ at 2.6 Å, which ranks 0.15 J/m² behind: electron barrier 1.87 eV, hole barrier 3.90 eV, dipole +2.91 eV and work of separation 1.94 J/m², with a bare work function of 5.07 eV for ZrB₁₂ and B–O nearest across (its joined cell's furthest atom, of O, moved 0.94 Å; less sure, for a rearranged bare slab)", "in the same DFT with ZrB₁₂ ending in B₅, ZrB₂ at 0.9 Å, B₅ at 1.8 Å, B₅ at 2.6 Å, which ranks 1.08 J/m² behind: electron barrier 1.90 eV, hole barrier 3.87 eV, dipole +2.43 eV and work of separation 1.44 J/m², with a bare work function of 4.63 eV for ZrB₁₂ and B–O nearest across (its joined cell's furthest atom, of B, moved 1.51 Å; less sure, for a rearranged joined cell and a rearranged bare slab)"], "bonding": "shortest distance across 1.47 Å (B–O, the film's atom first); contacts within 1.17 times their covalent radii and 0.7 Å of both atoms' shortest: B–O 3.7 per nm² at 1.47–1.55 Å, Zr–O 2.5 per nm² at 2.21–2.22 Å, B–Ti 1.2 per nm² at 2.62 Å, B–Ba 12.4 per nm² at 2.82–3.48 Å", "structure": {"cell_A": [[7.654, 0.0, 0.0], [0.0, 10.497, 0.0], [0.0, 0.0, 40.96]], "symbols": "O O O O Ba Ba Ti Ti Ba Ba O O O O O O O O Ba Ba Ti Ti Ba Ba O O O O O O O O Ba Ba Ti Ti Ba Ba O O O O O O O O Ba Ba Ti Ti Ba Ba O O O O O O O O Ba Ba Ti Ti Ba Ba O O O O O O O O Ba Ba Ti Ti Ba Ba O O O O B B B B B B B B B B Zr B B B B B B B B B B B B Zr B B B B B B B B B B B B Zr B B B B B B B B B B B B Zr B B B B B B B B B B B B Zr B B B B B B B B B B B B Zr B B B B B B B B B B B B Zr B B B B B B B B B B B B Zr B B", "substrate_atoms": 84, "positions_from_the_learned_potential_A": [[0.94, 0.41, 6.59], [4.83, 2.4, 6.71], [5.27, 5.27, 7.72], [3.7, 9.78, 7.31], [3.8, 7.31, 8.01], [6.05, 0.28, 7.54], [5.72, 3.52, 7.8], [1.97, 10.09, 7.81], [2.19, 2.6, 7.07], [0.02, 6.22, 8.24], [7.55, 3.46, 7.75], [1.31, 8.5, 8.38], [1.93, 0.83, 9.17], [5.3, 2.92, 9.46], [2.4, 5.77, 9.44], [5.89, 7.61, 9.5], [6.22, 10.44, 10.35], [7.56, 5.06, 10.66], [0.02, 2.29, 10.64], [4.98, 5.15, 10.81], [5.53, 8.81, 10.81], [1.67, 5.25, 11.0], [1.2, 8.9, 11.0], [3.81, 1.31, 11.02], [3.76, 8.92, 11.02], [2.44, 3.67, 11.45], [2.03, 6.48, 12.3], [6.31, 8.31, 12.4], [1.34, 0.73, 12.43], [5.62, 2.57, 12.53], [5.21, 5.36, 13.47], [3.91, 0.06, 13.73], [3.83, 7.77, 13.79], [6.45, 0.15, 13.84], [5.97, 3.74, 13.88], [2.14, 0.24, 14.0], [2.62, 3.82, 14.04], [0.0, 6.7, 14.08], [0.08, 3.91, 14.15], [1.38, 9.12, 14.4], [1.79, 1.41, 15.34], [5.17, 3.25, 15.44], [2.49, 6.16, 15.48], [5.86, 8.0, 15.58], [6.27, 0.29, 16.52], [7.57, 5.49, 16.77], [7.65, 2.7, 16.84], [5.03, 5.58, 16.88], [5.51, 9.17, 16.92], [1.69, 5.67, 17.04], [1.21, 9.25, 17.08], [3.82, 1.64, 17.13], [3.74, 9.34, 17.19], [2.44, 4.05, 17.45], [2.03, 6.84, 18.39], [6.31, 8.68, 18.48], [1.34, 1.09, 18.52], [5.62, 2.93, 18.62], [5.25, 5.67, 19.61], [3.85, 0.53, 19.94], [3.85, 8.11, 19.86], [6.37, 0.51, 19.93], [6.05, 4.07, 19.96], [2.06, 0.53, 20.08], [2.68, 4.12, 20.06], [7.65, 7.03, 20.02], [0.16, 4.29, 20.2], [1.39, 9.36, 20.31], [1.56, 1.51, 21.52], [5.36, 3.5, 21.55], [2.73, 6.4, 21.55], [5.63, 8.37, 21.88], [6.08, 0.41, 22.57], [0.2, 6.41, 22.62], [7.64, 2.96, 22.98], [5.21, 5.95, 22.92], [5.21, 9.47, 23.29], [1.86, 6.02, 23.05], [0.69, 9.3, 22.86], [3.86, 1.85, 22.99], [3.38, 9.71, 23.3], [2.43, 4.24, 23.3], [2.78, 7.01, 24.4], [5.83, 7.99, 24.51], [2.91, 1.92, 34.32], [5.87, 3.17, 34.36], [0.64, 9.99, 34.31], [7.6, 3.18, 34.37], [5.15, 9.97, 34.31], [4.41, 2.35, 33.72], [1.91, 0.52, 33.92], [1.4, 2.36, 33.72], [3.9, 0.52, 33.92], [6.73, 9.75, 33.67], [6.74, 1.48, 32.61], [2.91, 3.15, 32.96], [2.91, 10.12, 32.78], [6.73, 9.49, 31.94], [1.61, 0.59, 32.0], [4.27, 2.35, 31.94], [4.21, 0.59, 32.0], [1.55, 2.35, 31.95], [0.41, 10.26, 31.1], [5.46, 3.23, 31.12], [5.4, 10.27, 31.1], [0.35, 3.23, 31.12], [2.91, 1.52, 31.13], [2.9, 9.37, 30.23], [6.74, 0.64, 30.24], [6.73, 2.35, 30.24], [2.92, 1.51, 29.43], [5.47, 3.24, 29.32], [0.38, 10.27, 29.34], [0.35, 3.25, 29.35], [5.44, 10.28, 29.32], [4.22, 2.39, 28.54], [1.61, 0.62, 28.56], [1.6, 2.39, 28.6], [4.2, 0.62, 28.52], [6.73, 9.41, 28.42], [6.99, 1.48, 27.85], [2.89, 3.25, 27.77], [2.89, 10.22, 27.74], [6.68, 9.49, 26.68], [1.64, 0.58, 26.76], [4.09, 2.37, 26.74], [4.06, 0.6, 26.71], [1.61, 2.36, 26.83], [0.45, 10.2, 25.82], [5.26, 3.26, 25.79], [5.26, 10.26, 25.78], [0.4, 3.19, 25.96], [2.82, 1.54, 25.86], [2.84, 9.41, 25.43], [6.7, 0.58, 25.44], [6.64, 2.32, 25.55], [2.91, 7.17, 34.32], [5.87, 8.42, 34.36], [0.64, 4.74, 34.31], [7.6, 8.43, 34.37], [5.15, 4.72, 34.31], [4.41, 7.6, 33.72], [1.91, 5.77, 33.92], [1.4, 7.61, 33.72], [3.9, 5.76, 33.92], [6.73, 4.51, 33.67], [6.74, 6.73, 32.61], [2.91, 8.4, 32.96], [2.91, 4.87, 32.78], [6.73, 4.24, 31.94], [1.61, 5.83, 32.0], [4.27, 7.6, 31.94], [4.21, 5.84, 32.0], [1.55, 7.6, 31.95], [0.41, 5.01, 31.1], [5.46, 8.48, 31.12], [5.4, 5.02, 31.1], [0.35, 8.48, 31.12], [2.91, 6.77, 31.13], [2.9, 4.12, 30.23], [6.74, 5.89, 30.24], [6.73, 7.6, 30.24], [2.92, 6.76, 29.42], [5.47, 8.49, 29.32], [0.36, 5.03, 29.33], [0.35, 8.5, 29.35], [5.45, 5.03, 29.31], [4.23, 7.65, 28.53], [1.6, 5.88, 28.54], [1.61, 7.65, 28.59], [4.23, 5.88, 28.49], [6.73, 4.15, 28.41], [6.94, 6.8, 27.84], [2.9, 8.51, 27.73], [2.89, 4.97, 27.76], [6.67, 4.2, 26.67], [1.68, 5.83, 26.75], [4.14, 7.64, 26.74], [4.03, 5.83, 26.68], [1.58, 7.64, 26.83], [0.48, 4.89, 25.86], [5.24, 8.57, 25.81], [5.23, 4.93, 25.8], [0.41, 8.48, 25.91], [2.82, 6.84, 25.85], [2.8, 4.04, 25.46], [6.71, 5.72, 25.53], [6.92, 7.41, 25.29]], "relaxed_positions_A": [[0.94, 0.41, 6.59], [4.83, 2.4, 6.71], [5.27, 5.27, 7.72], [3.7, 9.78, 7.31], [3.8, 7.31, 8.01], [6.05, 0.28, 7.54], [5.72, 3.52, 7.8], [1.97, 10.09, 7.81], [2.19, 2.6, 7.07], [0.02, 6.22, 8.24], [7.55, 3.46, 7.75], [1.31, 8.5, 8.38], [1.93, 0.83, 9.17], [5.3, 2.92, 9.46], [2.4, 5.77, 9.44], [5.89, 7.61, 9.5], [6.22, 10.44, 10.35], [7.56, 5.06, 10.66], [0.02, 2.29, 10.64], [4.98, 5.15, 10.81], [5.53, 8.81, 10.81], [1.67, 5.25, 11.0], [1.2, 8.9, 11.0], [3.81, 1.31, 11.02], [3.76, 8.92, 11.02], [2.44, 3.67, 11.45], [2.03, 6.48, 12.3], [6.31, 8.31, 12.4], [1.34, 0.73, 12.43], [5.62, 2.57, 12.53], [5.21, 5.36, 13.47], [3.91, 0.06, 13.73], [3.83, 7.77, 13.79], [6.45, 0.15, 13.84], [5.97, 3.74, 13.88], [2.14, 0.24, 14.0], [2.62, 3.82, 14.04], [0.0, 6.7, 14.08], [0.08, 3.91, 14.15], [1.38, 9.12, 14.4], [1.79, 1.41, 15.34], [5.17, 3.25, 15.44], [2.49, 6.16, 15.48], [5.86, 8.0, 15.58], [6.27, 0.29, 16.52], [7.57, 5.49, 16.77], [7.65, 2.7, 16.84], [5.03, 5.58, 16.88], [5.51, 9.17, 16.92], [1.69, 5.67, 17.04], [1.21, 9.25, 17.08], [3.82, 1.64, 17.13], [3.74, 9.34, 17.19], [2.44, 4.05, 17.45], [2.03, 6.84, 18.39], [6.31, 8.68, 18.48], [1.34, 1.09, 18.52], [5.62, 2.93, 18.62], [5.24, 5.7, 19.55], [3.86, 0.54, 19.92], [3.87, 8.13, 19.91], [6.38, 0.51, 19.98], [6.02, 4.1, 19.94], [2.07, 0.54, 20.08], [2.66, 4.17, 20.13], [7.66, 7.04, 20.05], [0.14, 4.31, 20.17], [1.42, 9.35, 20.28], [1.55, 1.52, 21.51], [5.31, 3.57, 21.53], [2.73, 6.42, 21.61], [5.73, 8.45, 21.85], [6.08, 0.51, 22.56], [0.2, 6.39, 22.6], [7.58, 2.97, 22.96], [5.21, 6.01, 22.92], [5.29, 9.53, 23.31], [1.85, 6.03, 23.12], [0.71, 9.31, 22.87], [3.85, 1.87, 22.95], [3.47, 9.75, 23.33], [2.41, 4.25, 23.31], [2.79, 7.11, 24.42], [5.87, 8.0, 24.5], [2.9, 1.86, 34.32], [5.86, 3.12, 34.36], [0.63, 9.93, 34.31], [7.59, 3.12, 34.36], [5.14, 9.92, 34.31], [4.4, 2.3, 33.72], [1.9, 0.46, 33.92], [1.39, 2.3, 33.72], [3.89, 0.46, 33.92], [6.72, 9.7, 33.67], [6.73, 1.43, 32.61], [2.9, 3.09, 32.96], [2.9, 10.07, 32.78], [6.72, 9.43, 31.93], [1.6, 0.53, 32.0], [4.26, 2.3, 31.94], [4.2, 0.53, 32.0], [1.54, 2.3, 31.94], [0.4, 10.21, 31.1], [5.45, 3.18, 31.12], [5.39, 10.21, 31.1], [0.34, 3.17, 31.12], [2.9, 1.46, 31.12], [2.89, 9.31, 30.23], [6.73, 0.58, 30.23], [6.72, 2.29, 30.23], [2.9, 1.45, 29.45], [5.47, 3.18, 29.32], [0.36, 10.23, 29.33], [0.32, 3.19, 29.33], [5.43, 10.23, 29.34], [4.21, 2.33, 28.56], [1.59, 0.57, 28.54], [1.59, 2.34, 28.6], [4.19, 0.56, 28.55], [6.72, 9.36, 28.42], [6.73, 1.38, 27.85], [2.89, 3.19, 27.78], [2.89, 10.16, 27.75], [6.72, 9.4, 26.69], [1.67, 0.52, 26.75], [4.11, 2.3, 26.75], [4.09, 0.56, 26.74], [1.63, 2.27, 26.83], [0.48, 10.12, 25.82], [5.3, 3.18, 25.81], [5.31, 10.2, 25.85], [0.43, 3.14, 25.95], [2.85, 1.46, 25.85], [2.89, 9.34, 25.44], [6.74, 0.52, 25.43], [6.7, 2.25, 25.55], [2.9, 7.11, 34.32], [5.86, 8.37, 34.36], [0.63, 4.68, 34.31], [7.59, 8.37, 34.36], [5.14, 4.67, 34.31], [4.4, 7.55, 33.72], [1.9, 5.71, 33.92], [1.39, 7.55, 33.72], [3.89, 5.71, 33.92], [6.72, 4.45, 33.67], [6.73, 6.67, 32.61], [2.9, 8.34, 32.96], [2.9, 4.82, 32.78], [6.72, 4.18, 31.93], [1.6, 5.78, 32.0], [4.26, 7.54, 31.94], [4.2, 5.78, 32.0], [1.54, 7.55, 31.94], [0.4, 4.96, 31.1], [5.45, 8.43, 31.12], [5.39, 4.96, 31.1], [0.34, 8.42, 31.12], [2.9, 6.71, 31.12], [2.89, 4.06, 30.23], [6.73, 5.83, 30.23], [6.72, 7.54, 30.23], [2.9, 6.69, 29.42], [5.46, 8.44, 29.34], [0.34, 4.99, 29.3], [0.33, 8.44, 29.34], [5.45, 4.99, 29.31], [4.22, 7.59, 28.56], [1.57, 5.84, 28.5], [1.6, 7.61, 28.59], [4.22, 5.82, 28.49], [6.71, 4.1, 28.39], [6.72, 6.81, 27.83], [2.91, 8.45, 27.76], [2.89, 4.91, 27.77], [6.7, 4.14, 26.64], [1.73, 5.76, 26.7], [4.2, 7.57, 26.77], [4.04, 5.77, 26.66], [1.6, 7.57, 26.85], [0.5, 4.83, 25.83], [5.32, 8.49, 25.86], [5.28, 4.87, 25.79], [0.45, 8.41, 25.91], [2.85, 6.82, 25.85], [2.81, 3.93, 25.46], [6.75, 5.67, 25.49], [6.96, 7.36, 25.26]], "largest_force_eV_per_A": 0.068}, "notes_on_the_results": {"warnings": ["The slab of Ba₂TiO₄ carries a field, by which its levels are put 0.13 eV lower at the interface than in its middle. The values are less sure for that.", "Ba₂TiO₄'s bare levels, and so the dipole, are those of its partly filled plane, and may be far from a real surface's. So may the line-up, where the crystals hardly bond.", "Alone, the slab of Ba₂TiO₄ has rearranged, moving an atom of Ba by 1.3 Å. Its bare levels are that slab's, and the work is measured against it."]}, "run_times": ["structure search with the learned potential PET-MAD and D3 (188 atoms): 854 s on 16 vCPUs (AMD EPYC).", "r²SCAN+rVV10 potentials and edges of a bulk crystal in our DFT code (28 atoms): 15 s on 16 vCPUs (AMD EPYC).", "HSE06 band edges of a bulk crystal in our DFT code (28 atoms): 9 s on 60 vCPUs (AMD EPYC).", "r²SCAN+rVV10 relaxation of a slab in our DFT code, 9 runs (84 to 188 atoms): 105 to 1,523 s each on 16 vCPUs (Intel Xeon).", "r²SCAN+rVV10 single point of a slab in our DFT code, 7 runs (84 to 188 atoms): 51 to 408 s each on 16 vCPUs (Intel Xeon)."]}